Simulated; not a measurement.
{"series": "Rh clusters on bare TiC(100)", "what_changes": "the number of atoms", "about": "These values are gathered from the members' own records, and the series may have further members that aren't given here. A pair of members is compared in the methods that have both. The methods disagree on it if two put it in opposite orders, each by more than any stated margin, and it's otherwise too close to tell if one is within that margin. Signs are counted likewise. A percentage is null where the mean size is within the margin. Agreement between methods doesn't show that they're right.", "quantities": [{"quantity": "heaped less flat, for the whole cluster (positive if flat is lower), in eV", "methods_and_checks": ["Slab DFT in our DFT code, on the lowest flat and heaped clusters that a search with learned potentials and DFT found. Each semilocal method relaxed those, and any hybrid's or VASP's values are single points. A positive binding is a gain. One that breaks or much stretches a bond of the slab counts as reacted, and is used only where no other was found, or where most clusters react. A cluster is heaped if an atom sits on top of others, or stands over 1.2 Å above one and clearly further from the slab, so an upright one counts. Any other is called flat, and can be tilted, puckered or even three-dimensional. Either may be a saddle. This method missed our own marks against measurements. In r²SCAN+rVV10, dimers' binding on metals had a median error of 47% (0.09 eV; always guessing the measured median gives 34%), too strong in 6 of 14, with the right sign in 10 of 11 changes over 0.1 eV. Lone atoms' binding, nearly all on metals, had a median error of 26% (0.53 eV; always guessing the measured median gives 15%), too strong in 21 of 26, with the right sign in 48 of 62 changes over 0.1 eV. Whether the flat cluster of six is the lower gave the observed wetting in 50 of 59 pairs, and wrongly said 'wets' in 9 and 'does not wet' in 0, while guessing that metals alone are wetted gets 50. No nitride, silica or passivated face was among these. The search can miss a form's lowest cluster, and the slab, its mesh or a sheet's cell can be too small. A search of twice the effort from another seed, on 25 random pairs whose surface mostly stays intact, ended over 0.1 eV lower for 8 of 129 structures and as much higher for 1 (by at most 1.2 eV, or 11% of that one's binding against free atoms). It found 6 forms that the first hadn't, and missed 3. With a denser mesh (and a metal one layer thicker) or a wider sheet, the binding per atom of 12 clusters of four against free atoms moved by at most 0.09 eV (2%). Heaped less flat moved by at most 0.11 eV (10% of its mean size), but for one case whose new search missed the lowest heap, by 2.0 eV."], "members": [{"member": "2 atoms", "r²SCAN+rVV10": 3.16, "RPBE": 2.81, "PBEsol": 3.58}, {"member": "3 atoms", "note": "Its own record lists doubts.", "r²SCAN+rVV10": 1.79, "RPBE": 1.67, "PBEsol": 2.04}, {"member": "4 atoms", "note": "Its own record lists doubts.", "r²SCAN+rVV10": 1.33, "RPBE": 1.18, "PBEsol": 1.51}, {"member": "5 atoms", "note": "Its own record lists doubts.", "r²SCAN+rVV10": 0.48, "RPBE": 0.45, "PBEsol": 0.58}, {"member": "6 atoms", "note": "Its own record lists doubts.", "r²SCAN+rVV10": 0.94, "RPBE": 0.88, "PBEsol": 1.13}], "agreement": {"margin": 0.05, "all methods": {"on_each_member's_sign": {"agree": 5, "disagree": 0}, "on_each_pair's_order": {"agree": 10, "disagree": 0}}, "RPBE against r²SCAN+rVV10": {"on_each_member's_sign": {"agree": 5, "disagree": 0}, "on_each_pair's_order": {"agree": 10, "disagree": 0}, "mean_difference": -0.142, "mean_absolute_difference_as_percent_of_the_mean_size": 9.2, "mean_absolute_difference_in_changes_between_members_as_percent_of_their_mean_size": 11.8}, "PBEsol against r²SCAN+rVV10": {"on_each_member's_sign": {"agree": 5, "disagree": 0}, "on_each_pair's_order": {"agree": 10, "disagree": 0}, "mean_difference": 0.228, "mean_absolute_difference_as_percent_of_the_mean_size": 14.8, "mean_absolute_difference_in_changes_between_members_as_percent_of_their_mean_size": 11.4}}}, {"quantity": "binding of the last atom, against a lone adatom, in eV", "methods_and_checks": ["Slab DFT in our DFT code, on the lowest flat and heaped clusters that a search with learned potentials and DFT found. Each semilocal method relaxed those, and any hybrid's or VASP's values are single points. A positive binding is a gain. One that breaks or much stretches a bond of the slab counts as reacted, and is used only where no other was found, or where most clusters react. A cluster is heaped if an atom sits on top of others, or stands over 1.2 Å above one and clearly further from the slab, so an upright one counts. Any other is called flat, and can be tilted, puckered or even three-dimensional. Either may be a saddle. This method missed our own marks against measurements. In r²SCAN+rVV10, dimers' binding on metals had a median error of 47% (0.09 eV; always guessing the measured median gives 34%), too strong in 6 of 14, with the right sign in 10 of 11 changes over 0.1 eV. Lone atoms' binding, nearly all on metals, had a median error of 26% (0.53 eV; always guessing the measured median gives 15%), too strong in 21 of 26, with the right sign in 48 of 62 changes over 0.1 eV. Whether the flat cluster of six is the lower gave the observed wetting in 50 of 59 pairs, and wrongly said 'wets' in 9 and 'does not wet' in 0, while guessing that metals alone are wetted gets 50. No nitride, silica or passivated face was among these. The search can miss a form's lowest cluster, and the slab, its mesh or a sheet's cell can be too small. A search of twice the effort from another seed, on 25 random pairs whose surface mostly stays intact, ended over 0.1 eV lower for 8 of 129 structures and as much higher for 1 (by at most 1.2 eV, or 11% of that one's binding against free atoms). It found 6 forms that the first hadn't, and missed 3. With a denser mesh (and a metal one layer thicker) or a wider sheet, the binding per atom of 12 clusters of four against free atoms moved by at most 0.09 eV (2%). Heaped less flat moved by at most 0.11 eV (10% of its mean size), but for one case whose new search missed the lowest heap, by 2.0 eV."], "members": [{"member": "2 atoms", "r²SCAN+rVV10": 0.77, "RPBE": 0.72, "PBEsol": 0.8}, {"member": "3 atoms", "note": "Its own record lists doubts.", "r²SCAN+rVV10": 0.67, "RPBE": 0.65, "PBEsol": 0.64}, {"member": "4 atoms", "note": "Its own record lists doubts.", "r²SCAN+rVV10": 0.88, "RPBE": 0.74, "PBEsol": 0.95}, {"member": "5 atoms", "note": "Its own record lists doubts.", "r²SCAN+rVV10": 0.85, "RPBE": 0.75, "PBEsol": 0.85}, {"member": "6 atoms", "note": "Its own record lists doubts.", "r²SCAN+rVV10": 1.31, "RPBE": 1.2, "PBEsol": 1.41}], "agreement": {"margin": 0.05, "all methods": {"on_each_member's_sign": {"agree": 5, "disagree": 0}, "on_each_pair's_order": {"agree": 7, "disagree": 0, "too_close_to_tell": 3}}, "RPBE against r²SCAN+rVV10": {"on_each_member's_sign": {"agree": 5, "disagree": 0}, "on_each_pair's_order": {"agree": 7, "disagree": 0, "too_close_to_tell": 3}, "mean_difference": -0.084, "mean_absolute_difference_as_percent_of_the_mean_size": 9.4, "mean_absolute_difference_in_changes_between_members_as_percent_of_their_mean_size": 21.6}, "PBEsol against r²SCAN+rVV10": {"on_each_member's_sign": {"agree": 5, "disagree": 0}, "on_each_pair's_order": {"agree": 8, "disagree": 0, "too_close_to_tell": 2}, "mean_difference": 0.034, "mean_absolute_difference_as_percent_of_the_mean_size": 5.1, "mean_absolute_difference_in_changes_between_members_as_percent_of_their_mean_size": 23.7}}}, {"quantity": "energy per atom over the bulk metal, in eV", "methods_and_checks": ["Slab DFT in our DFT code, on the lowest flat and heaped clusters that a search with learned potentials and DFT found. Each semilocal method relaxed those, and any hybrid's or VASP's values are single points. A positive binding is a gain. One that breaks or much stretches a bond of the slab counts as reacted, and is used only where no other was found, or where most clusters react. A cluster is heaped if an atom sits on top of others, or stands over 1.2 Å above one and clearly further from the slab, so an upright one counts. Any other is called flat, and can be tilted, puckered or even three-dimensional. Either may be a saddle. This method missed our own marks against measurements. In r²SCAN+rVV10, dimers' binding on metals had a median error of 47% (0.09 eV; always guessing the measured median gives 34%), too strong in 6 of 14, with the right sign in 10 of 11 changes over 0.1 eV. Lone atoms' binding, nearly all on metals, had a median error of 26% (0.53 eV; always guessing the measured median gives 15%), too strong in 21 of 26, with the right sign in 48 of 62 changes over 0.1 eV. Whether the flat cluster of six is the lower gave the observed wetting in 50 of 59 pairs, and wrongly said 'wets' in 9 and 'does not wet' in 0, while guessing that metals alone are wetted gets 50. No nitride, silica or passivated face was among these. The search can miss a form's lowest cluster, and the slab, its mesh or a sheet's cell can be too small. A search of twice the effort from another seed, on 25 random pairs whose surface mostly stays intact, ended over 0.1 eV lower for 8 of 129 structures and as much higher for 1 (by at most 1.2 eV, or 11% of that one's binding against free atoms). It found 6 forms that the first hadn't, and missed 3. With a denser mesh (and a metal one layer thicker) or a wider sheet, the binding per atom of 12 clusters of four against free atoms moved by at most 0.09 eV (2%). Heaped less flat moved by at most 0.11 eV (10% of its mean size), but for one case whose new search missed the lowest heap, by 2.0 eV."], "members": [{"member": "2 atoms", "r²SCAN+rVV10": 1.24, "RPBE": 0.98, "PBEsol": 1.21}, {"member": "3 atoms", "note": "Its own record lists doubts.", "r²SCAN+rVV10": 1.15, "RPBE": 0.89, "PBEsol": 1.13}, {"member": "4 atoms", "note": "Its own record lists doubts.", "r²SCAN+rVV10": 1.05, "RPBE": 0.82, "PBEsol": 1.01}, {"member": "5 atoms", "note": "Its own record lists doubts.", "r²SCAN+rVV10": 0.99, "RPBE": 0.77, "PBEsol": 0.96}, {"member": "6 atoms", "note": "Its own record lists doubts.", "r²SCAN+rVV10": 0.88, "RPBE": 0.67, "PBEsol": 0.83}], "agreement": {"margin": 0.04, "all methods": {"on_each_member's_sign": {"agree": 5, "disagree": 0}, "on_each_pair's_order": {"agree": 10, "disagree": 0}}, "RPBE against r²SCAN+rVV10": {"on_each_member's_sign": {"agree": 5, "disagree": 0}, "on_each_pair's_order": {"agree": 10, "disagree": 0}, "mean_difference": -0.236, "mean_absolute_difference_as_percent_of_the_mean_size": 22.2, "mean_absolute_difference_in_changes_between_members_as_percent_of_their_mean_size": 15.9}, "PBEsol against r²SCAN+rVV10": {"on_each_member's_sign": {"agree": 5, "disagree": 0}, "on_each_pair's_order": {"agree": 10, "disagree": 0}, "mean_difference": -0.034, "mean_absolute_difference_as_percent_of_the_mean_size": 3.2, "mean_absolute_difference_in_changes_between_members_as_percent_of_their_mean_size": 8.0}}}]}